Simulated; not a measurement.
{"material": "Fm-3m ZrC(100) on I-42d MgGeP₂(110)", "family": "metals on semiconductors and insulators", "design": {"substrate": "MgGeP2", "film": "ZrC", "fit": 1}, "method": "One abrupt interface between two stoichiometric slabs in vacuum, at 0 K, with the film strained to the substrate. Indices are on the axes of each space group's standard setting. Each crystal was relaxed beforehand in r²SCAN+rVV10 in VASP. The learned potential PET-MAD ranked its faces and endings, and with D3 chose the arrangement, and but for magnetic metals and some other magnets set the film's thinning and inner displacements and each slab's far face, which DFT holds as they are. r²SCAN+rVV10 in our DFT code (PAW, 480 eV, dipole correction) relaxed up to 6 Å on each side of the interface, and the same atoms of each slab alone, for up to three pairs of endings. The values are those of the pair with the highest work of separation less the cost of its two cuts, which is the potential's less what the bare slabs gain in DFT. Band edges are those of the unstrained bulk crystals in HSE06, plus any spin–orbit shift from r²SCAN in VASP, lined up by the atoms' potentials in each slab's middle, and followed to the interface along any field there.", "check_against_measurements": {"summary": "The barriers were compared with published measurements on 249 pairs, whatever face was measured and with a pair's two barriers related by its measured gap, and were 0.45 eV off for electrons and 0.53 for holes (root mean square), with the largest misses on wide gaps. Their differences between two substrates under one metal beat predicting none, though for electrons only narrowly without the gaps of over 5 eV, but those between two metals on one substrate didn't: they were 0.44 eV off against 0.38, though 70% of those measured at 0.2 eV or more had the right sign. The works were compared with those of 62 pairs, mostly from liquid drops on ceramics or glass and then raised by 28% (the median by which the solid metals' calculated surface energies exceed their liquids' measured surface tensions), and were 0.76 J/m² too high on average, most of all on nitrides, SiC and diamond, and their differences were worse than predicting none (1.04 against 0.54 J/m²). The dipole is unchecked. Where two metals' barriers were calculated to differ by 0.65 eV or more, the measured difference was typically a third of that, so a ranking of metals is the calculation's, and may not hold in real contacts. The 25 electron barriers that were calculated at 0.6 eV or less, with 1.5 eV or more for holes, were 0.5 eV too low on average. About a fifth of the library was added after this comparison: most of its magnets, ordered alloys and semimetals, every crystal of over 24 atoms, and those with Pr, Nd or a noble gas. Eleven electron barriers with those metals, seven of them Cr's, were then 0.77 eV off, or 0.43 without Cr on BN, which was 2.2 eV too low. Three more were stopped unfinished.", "properties": {"electron barrier": {"bar": "missed, with an error in a change of substrate of 0.63 eV, against a bar of 0.40 and 1.31 for predicting no change", "least_change_taken_as_resolved": "0.65 eV"}, "hole barrier": {"bar": "missed, with an error in a change of substrate of 0.80 eV, against a bar of 0.40 and 1.71 for predicting no change", "least_change_taken_as_resolved": "0.8 eV"}}, "failed": {"a barrier's change between two metals on one substrate": "an error of 0.44 eV, against a bar of 0.40 and 0.38 for predicting no change", "work of separation": "an error in a change of 1.04 J/m², against a bar of 0.45 and 0.54 for predicting no change"}}, "warnings": ["Nothing tests how far the two crystals would react in time, or whether this interface could be grown. Other faces, endings or oxygen contents can give very different values."], "caution": "Some of these results are doubtful; see the notes after them.", "substrate": {"formula": "MgGeP2", "space_group": "I-42d", "lattice_lengths_A": [5.746, 5.746, 10.588], "face": "(110)", "cells_in_the_ending": 1, "outer_planes_before_relaxing": "MgGeP₂, MgGeP₂ at 2.2 Å", "on_the_relaxed_bare_face": "each element's outermost atom lies at a depth of 0.0 Å for P, 0.7 Å for Mg and 0.8 Å for Ge", "hse06_gap_eV": 2.09, "r2scan_rvv10_gap_without_spin_orbit_coupling_eV": 1.67, "spin_orbit_coupling_included": true, "bare_ionisation_energy_eV": 5.79, "bare_electron_affinity_eV": 3.71}, "film": {"formula": "ZrC", "space_group": "Fm-3m", "lattice_lengths_A": [4.705, 4.705, 4.705], "face": "(100)", "cells_in_the_ending": 1, "outer_planes_before_relaxing": "ZrC, ZrC at 2.4 Å", "on_the_relaxed_bare_face": "each element's outermost atom lies at a depth of 0.0 Å for C and 0.1 Å for Zr", "note": "The lattice lengths are the unstrained crystal's, and the bare levels the strained film's.", "bare_work_function_eV": 4.07}, "fit": "8 cells of ZrC(100) on 2 of MgGeP₂(110), with [01-1] along [1-11], in 86.0 Å² and 152 atoms; the film is strained by +0.3% and −3.2% in the plane and +0.7% along its normal", "values": {"electron_barrier_eV": 0.5, "hole_barrier_eV": 1.59, "work_of_separation_J_per_m2": 1.38, "shortest_distance_across_A": 1.81, "interface_dipole_eV": -0.13}, "standard_errors": {}, "definitions": {"electron_barrier_eV": "The substrate's conduction edge less the Fermi level.", "hole_barrier_eV": "The Fermi level less the substrate's valence edge.", "work_of_separation_J_per_m2": "The energy to part the interface into two relaxed slabs, with the film still strained.", "shortest_distance_across_A": "The shortest distance between an atom of the substrate and one of the film.", "interface_dipole_eV": "How far joining raises the film's levels against the substrate's, from where a common vacuum level puts them."}, "search": ["the learned potential PET-MAD, with D3's dispersion, relaxed 32 placings, and has a work of separation of 1.79 J/m² for this one", "MgGeP₂ ends, before relaxing and in one cell of its face, in MgGeP₂, MgGeP₂ at 2.2 Å", "ZrC ends, before relaxing and in one cell of its face, in ZrC, ZrC at 2.4 Å"], "other_endings": [], "bonding": "shortest distance across 1.81 Å (C–P, the film's atom first); contacts within 1.17 times their covalent radii and 0.7 Å of both atoms' shortest: C–P 3.5 per nm² at 1.81–1.83 Å, C–Ge 1.2 per nm² at 2.01 Å, C–Mg 2.3 per nm² at 2.19–2.23 Å, Zr–Ge 2.3 per nm² at 2.77–3.10 Å, Zr–P 2.3 per nm² at 2.83–2.93 Å, Zr–Mg 1.2 per nm² at 2.87 Å", "structure": {"cell_A": [[6.673, 0.0, 0.0], [3.221, 12.892, 0.0], [0.0, 0.0, 43.2]], "symbols": "P Mg Ge P P Mg Ge P P Mg Ge P P Mg Ge P P Mg Ge P P Mg Ge P P Mg Ge P P Mg Ge P P Mg Ge P P Mg Ge P P Mg Ge P P Mg Ge P P Mg Ge P P Mg Ge P P Mg Ge P P Mg Ge P P Mg Ge P P Mg Ge P Zr C Zr C Zr C Zr C Zr C Zr C Zr C Zr C Zr C Zr C Zr C Zr C Zr C Zr C Zr C Zr C Zr C Zr C Zr C Zr C Zr C Zr C Zr C Zr C Zr C Zr C Zr C Zr C Zr C Zr C Zr C Zr C Zr C Zr C Zr C Zr C Zr C Zr C Zr C Zr C", "substrate_atoms": 72, "positions_from_the_learned_potential_A": [[4.84, 3.84, 7.51], [5.19, 6.23, 8.19], [2.94, 3.09, 8.32], [2.57, 0.84, 7.89], [1.49, 4.1, 9.77], [5.8, 3.23, 9.82], [1.64, 6.43, 9.9], [5.57, 0.72, 10.09], [2.24, 0.7, 11.83], [2.47, 3.22, 11.97], [4.97, 6.44, 11.98], [4.86, 4.12, 12.06], [5.7, 0.9, 13.88], [1.61, 6.45, 14.0], [5.81, 3.22, 14.0], [1.35, 3.93, 14.12], [4.69, 3.93, 15.91], [4.95, 6.45, 16.03], [2.47, 3.22, 16.03], [2.36, 0.9, 16.15], [1.5, 4.13, 17.94], [5.81, 3.22, 18.06], [1.61, 6.45, 18.06], [5.55, 0.71, 18.18], [2.31, 0.65, 20.03], [2.51, 3.18, 20.02], [4.87, 6.44, 20.09], [4.82, 4.13, 20.19], [5.9, 0.94, 21.99], [7.97, 6.48, 22.21], [5.92, 3.28, 22.04], [1.43, 3.98, 22.1], [4.79, 3.82, 23.98], [0.48, 0.34, 24.07], [2.55, 3.26, 24.04], [3.16, 0.65, 24.51], [3.11, 10.29, 7.51], [3.46, 12.67, 8.19], [7.89, 9.53, 8.32], [7.52, 7.29, 7.89], [6.44, 10.55, 9.77], [4.07, 9.67, 9.82], [6.59, 12.88, 9.9], [3.84, 7.17, 10.09], [7.19, 7.14, 11.83], [7.41, 9.67, 11.97], [3.24, 12.89, 11.98], [3.13, 10.56, 12.06], [3.97, 7.35, 13.88], [6.56, 12.89, 14.0], [4.08, 9.67, 14.0], [6.3, 10.38, 14.12], [2.96, 10.38, 15.91], [3.22, 12.89, 16.03], [7.42, 9.67, 16.03], [7.31, 7.35, 16.15], [6.45, 10.57, 17.94], [4.08, 9.67, 18.06], [6.56, 12.89, 18.06], [3.82, 7.15, 18.18], [7.07, 7.15, 19.98], [7.43, 9.63, 20.08], [0.08, 0.01, 20.06], [3.09, 10.6, 20.33], [3.67, 7.43, 21.88], [6.84, 12.76, 22.1], [4.06, 9.68, 22.26], [6.3, 10.28, 22.27], [3.44, 10.63, 24.43], [4.1, 6.4, 24.03], [7.19, 9.52, 24.25], [6.68, 7.01, 24.51], [8.47, 11.69, 35.61], [0.23, 0.41, 35.69], [0.23, 0.41, 33.29], [8.46, 11.69, 33.33], [8.47, 11.69, 30.96], [0.23, 0.41, 30.96], [0.21, 0.42, 28.63], [8.46, 11.68, 28.53], [8.46, 11.73, 26.31], [0.18, 0.44, 26.23], [5.13, 11.69, 35.61], [3.56, 0.41, 35.69], [3.56, 0.41, 33.29], [5.13, 11.69, 33.33], [5.13, 11.69, 30.96], [3.56, 0.41, 30.96], [3.55, 0.42, 28.63], [5.13, 11.68, 28.55], [5.12, 11.73, 26.29], [3.56, 0.43, 26.25], [1.88, 2.02, 35.61], [3.53, 3.63, 35.69], [3.53, 3.64, 33.29], [1.88, 2.02, 33.33], [1.88, 2.02, 30.96], [3.53, 3.63, 30.96], [3.54, 3.63, 28.68], [1.87, 2.01, 28.64], [1.81, 2.08, 26.4], [3.51, 3.63, 26.4], [5.22, 2.02, 35.61], [6.87, 3.63, 35.69], [6.87, 3.64, 33.29], [5.21, 2.02, 33.33], [5.22, 2.02, 30.96], [6.87, 3.63, 30.96], [6.86, 3.63, 28.68], [5.2, 2.01, 28.59], [5.22, 2.1, 26.27], [6.88, 3.65, 26.38], [1.85, 5.24, 35.61], [3.5, 6.85, 35.69], [3.5, 6.86, 33.29], [1.85, 5.24, 33.33], [1.85, 5.25, 30.96], [3.51, 6.86, 30.96], [3.52, 6.86, 28.64], [1.86, 5.26, 28.59], [1.87, 5.18, 26.36], [3.53, 6.83, 26.12], [5.19, 5.24, 35.61], [6.84, 6.85, 35.69], [6.84, 6.86, 33.29], [5.19, 5.24, 33.33], [5.19, 5.25, 30.96], [6.84, 6.86, 30.96], [6.85, 6.86, 28.62], [5.19, 5.26, 28.62], [5.21, 5.17, 26.38], [6.88, 6.84, 26.29], [8.49, 8.47, 35.61], [3.48, 10.08, 35.69], [3.48, 10.08, 33.29], [8.49, 8.47, 33.33], [8.5, 8.47, 30.96], [3.48, 10.08, 30.96], [3.48, 10.09, 28.61], [8.51, 8.48, 28.53], [8.58, 8.4, 26.28], [3.49, 10.07, 26.17], [5.16, 8.47, 35.61], [6.81, 10.08, 35.69], [6.81, 10.08, 33.29], [5.16, 8.47, 33.33], [5.16, 8.47, 30.96], [6.81, 10.08, 30.96], [6.82, 10.08, 28.61], [5.16, 8.47, 28.53], [5.16, 8.45, 26.31], [6.78, 10.09, 26.1]], "relaxed_positions_A": [[4.84, 3.84, 7.51], [5.19, 6.23, 8.19], [2.94, 3.09, 8.32], [2.57, 0.84, 7.89], [1.49, 4.1, 9.77], [5.8, 3.23, 9.82], [1.64, 6.43, 9.9], [5.57, 0.72, 10.09], [2.24, 0.7, 11.83], [2.47, 3.22, 11.97], [4.97, 6.44, 11.98], [4.86, 4.12, 12.06], [5.7, 0.9, 13.88], [1.61, 6.45, 14.0], [5.81, 3.22, 14.0], [1.35, 3.93, 14.12], [4.69, 3.93, 15.91], [4.95, 6.45, 16.03], [2.47, 3.22, 16.03], [2.36, 0.9, 16.15], [1.5, 4.13, 17.94], [5.81, 3.22, 18.06], [1.61, 6.45, 18.06], [5.55, 0.71, 18.18], [2.3, 0.65, 20.03], [2.53, 3.17, 20.0], [4.87, 6.44, 20.09], [4.82, 4.13, 20.16], [5.89, 0.94, 22.0], [7.98, 6.5, 22.22], [5.89, 3.3, 22.04], [1.41, 4.0, 22.04], [4.74, 3.81, 23.97], [0.51, 0.33, 24.08], [2.47, 3.28, 23.99], [3.27, 0.56, 24.58], [3.11, 10.29, 7.51], [3.46, 12.67, 8.19], [7.89, 9.53, 8.32], [7.52, 7.29, 7.89], [6.44, 10.55, 9.77], [4.07, 9.67, 9.82], [6.59, 12.88, 9.9], [3.84, 7.17, 10.09], [7.19, 7.14, 11.83], [7.41, 9.67, 11.97], [3.24, 12.89, 11.98], [3.13, 10.56, 12.06], [3.97, 7.35, 13.88], [6.56, 12.89, 14.0], [4.08, 9.67, 14.0], [6.3, 10.38, 14.12], [2.96, 10.38, 15.91], [3.22, 12.89, 16.03], [7.42, 9.67, 16.03], [7.31, 7.35, 16.15], [6.45, 10.57, 17.94], [4.08, 9.67, 18.06], [6.56, 12.89, 18.06], [3.82, 7.15, 18.18], [7.08, 7.17, 19.97], [7.42, 9.66, 20.09], [0.07, -0.0, 20.07], [3.09, 10.59, 20.3], [3.69, 7.43, 21.89], [6.84, 12.73, 22.11], [4.06, 9.7, 22.26], [6.29, 10.28, 22.28], [3.45, 10.62, 24.47], [4.14, 6.39, 24.04], [7.21, 9.51, 24.24], [6.71, 6.98, 24.55], [8.48, 11.69, 35.65], [0.24, 0.4, 35.73], [0.24, 0.41, 33.34], [8.48, 11.68, 33.38], [8.48, 11.69, 31.01], [0.24, 0.41, 31.01], [0.23, 0.42, 28.66], [8.48, 11.68, 28.56], [8.47, 11.73, 26.32], [0.2, 0.44, 26.25], [5.15, 11.69, 35.65], [3.58, 0.4, 35.73], [3.58, 0.41, 33.34], [5.14, 11.68, 33.38], [5.15, 11.69, 31.01], [3.58, 0.41, 31.01], [3.57, 0.41, 28.64], [5.15, 11.68, 28.6], [5.15, 11.72, 26.29], [3.57, 0.42, 26.36], [1.9, 2.02, 35.65], [3.55, 3.63, 35.73], [3.55, 3.63, 33.34], [1.9, 2.02, 33.38], [1.9, 2.02, 31.01], [3.55, 3.63, 31.01], [3.56, 3.62, 28.69], [1.88, 2.01, 28.67], [1.85, 2.07, 26.4], [3.54, 3.63, 26.46], [5.23, 2.02, 35.65], [6.89, 3.63, 35.73], [6.89, 3.63, 33.34], [5.23, 2.02, 33.38], [5.24, 2.02, 31.01], [6.89, 3.63, 31.01], [6.89, 3.62, 28.7], [5.23, 2.01, 28.63], [5.22, 2.09, 26.29], [6.89, 3.64, 26.42], [1.87, 5.24, 35.65], [3.52, 6.85, 35.73], [3.52, 6.85, 33.34], [1.87, 5.24, 33.38], [1.87, 5.24, 31.01], [3.52, 6.85, 31.01], [3.54, 6.84, 28.68], [1.88, 5.25, 28.62], [1.88, 5.18, 26.37], [3.53, 6.83, 26.14], [5.2, 5.24, 35.65], [6.86, 6.85, 35.73], [6.86, 6.85, 33.34], [5.2, 5.24, 33.38], [5.21, 5.24, 31.01], [6.86, 6.85, 31.01], [6.86, 6.85, 28.65], [5.21, 5.25, 28.65], [5.24, 5.17, 26.4], [6.9, 6.83, 26.36], [8.51, 8.46, 35.65], [3.49, 10.07, 35.73], [3.49, 10.08, 33.34], [8.51, 8.46, 33.38], [8.51, 8.46, 31.01], [3.49, 10.07, 31.01], [3.5, 10.09, 28.63], [8.53, 8.47, 28.58], [8.57, 8.4, 26.33], [3.49, 10.07, 26.22], [5.18, 8.46, 35.65], [6.83, 10.07, 35.73], [6.83, 10.08, 33.34], [5.17, 8.46, 33.38], [5.18, 8.46, 31.01], [6.83, 10.07, 31.01], [6.83, 10.07, 28.65], [5.19, 8.47, 28.57], [5.17, 8.44, 26.32], [6.81, 10.07, 26.13]], "largest_force_eV_per_A": 0.058}, "notes_on_the_results": {"known_limit": "Against measurements of liquid metals on crystals with a gap, this method's works of separation did worse than predicting no change. They are those of ideal, clean faces, and can be many times the measured ones, above all on diamond, SiC and nitrides. Our DFT code often warns that a k-mesh, which is shifted off Γ, lacks the crystal's symmetry. For 107 bulk crystals with that warning, the HSE06 gaps were within 0.1 eV of VASP's. Its effect on the slabs is untested. "}, "run_times": ["structure search with the learned potential PET-MAD and D3 (152 atoms): 267 s on 16 vCPUs (AMD EPYC).", "r²SCAN+rVV10 potentials and edges of a bulk crystal in our DFT code (8 atoms): 5 s on 16 vCPUs (AMD EPYC).", "HSE06 band edges of a bulk crystal in our DFT code (8 atoms): 10 s on 16 vCPUs (AMD EPYC).", "r²SCAN+rVV10 relaxation of a slab in our DFT code, 3 runs (72 to 152 atoms): 102 to 538 s each on 16 vCPUs (Intel Xeon).", "r²SCAN+rVV10 single point of a slab in our DFT code (152 atoms): 371 s on 60 vCPUs (Intel Xeon).", "r²SCAN+rVV10 single point of a slab in our DFT code, 2 runs (72 to 80 atoms): 144 to 158 s each on 16 vCPUs (Intel Xeon)."]}